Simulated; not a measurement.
{"film": "amorphous In–Ga–Zn oxide (In:Ga:Zn = 1:1:2)", "defect": "a doubly ionised oxygen vacancy", "series": "Oxygen vacancies in whole cells of amorphous In–Ga–Zn oxides, from film to film", "method": "Plane-wave PAW DFT in our DFT code, at the one k-point (¼, ¼, ¼) and at the film's own fixed lattice. r²SCAN found the structures, with the middle of a smooth cutoff at 330 eV in the searches and then at 540 eV. HSE06, DD-PBE0 and HISS are single points at those structures, at 510 eV. DD-PBE0 has 1/ε∞ = 0.28 of exact exchange, by the film's calculated ε∞, and HISS is a double range-separated hybrid. An even number of electrons was relaxed without spin, and then tested for a lower magnetic state in r²SCAN, but not in the hybrids. \"HSE06, relaxed\" has each structure converged again in HSE06. The search alone was at the k-point (½, ½, ½). A site is named by the metals about its O in the perfect film. A vacancy's site is the O's place that is left over when all O are matched to those by the least movement. The vacancy was relaxed at every O, and again with each near O halfway into it. Further starts came from a learned potential, which relaxed nine hard shakes at every O, and annealed the 16 lowest sites for 16 ps at up to 900 K. The neutral vacancy was relaxed at every O and about the lowest ionised forms, with metals drawn together, but had no anneal of its own, which may raise the level. A neutral form counts only if it keeps its electrons, though one that gives them to the conduction band may lie lower. A minimum or a hop wasn't kept if its atoms that move over 0.5 Å (16 or more, for a neutral form) form a chain across the cell, and so join their own images. A glass can relax for good when it's disturbed. So at low or limiting minima the defect was undone and the film relaxed, and any gain of over 0.05 eV was added back there, and at each minimum that is nearer to that film than to the first. That test can miss a gain, so a low site may still owe some of its depth to one. It can also find a gain that a form hadn't taken, which puts that form too high. A vacancy's O was put back in its own place and in other holes, 24 of them for the lowest sites. Hops between those minima were then tried in rounds, the likeliest to carry the flow first, by nudged elastic bands, and each saddle was converged and relaxed down both sides. It gets the lesser of their gains, and lies no lower than either. A converged elastic band also joins its own ends, at its top, and a low one that failed to was run longer, with twice the images. A band can step over a narrow saddle or a gain, or pass through a minimum or a hop that spans the cell, and so may join its ends too low. A minimum's chain across the cell was counted from the first film. But once the search had ended, up to two refused minima of charge +2 were tested further, if they lay over 0.05 eV under the lowest and had no chain as counted from a film that had relaxed for good. Each was kept if it stayed that low after more tests for a gain, and also after allowing for its change against plain vacancies in a cell four times as large. A gain that those tests found was also added back at any kept minimum that is nearer to its film than to every earlier one. The long-range barrier is the top of the lowest way that was found from a site to its own periodic image, over the cell's lowest site, without the zero-point energy. The diffusivity D is that of one defect in equilibrium on the whole periodic network, as the mean of three axes. The search aims at the lowest way in any direction, so D is often that of one channel, which repeats from cell to cell. Rates are from harmonic transition-state theory with quantum modes and no thermal expansion, times Skodje and Truhlar's tunnelling factor for a parabolic barrier. A prefactor is one saddle's rate divided by exp(−barrier/kT), so it includes the zero-point energy, which the barrier leaves out. Every method's rate has r²SCAN's prefactor, in which any other mode within 15 cm⁻¹ of zero counts as 15. The modes are the whole cell's, at the search's settings. A site's share of the time includes its vibrations' free energy, and a rate from the lowest site counts only for that site's share. Only the sites and saddles that matter most were converged at 540 eV, and have their own hybrids and modes. The rest keep the search's energies, moved as those moved on average, though a hybrid can reorder them by a few tenths of an eV. A linear fit of ours, of the hybrids' energies to interatomic distances, then picked any further minima of charge +2 that a hybrid might put under the lowest, and up to three of those were converged too. One was passed over if it lay in another relaxed film, or if its own or a neighbour's undoing showed a gain in r²SCAN, or by that fit one of over half its depth in a hybrid. No value is the fit's. It also picked saddles to converge, where their assumed heights made a hybrid's way across seem too low or too high. A step's free energy is never taken as lower than that of either end. Where unconverged minima more than halved D in that way, the weightiest were converged too. A missed hop would make D too low, and a missed deeper site too high. A real film also has rarer and deeper sites than one cell, and other defects that trap, so fewer defects should move more slowly there. A formation energy has the Fermi level at the same method's conduction edge, with the atoms at rest, counts O from ½O₂ and H from ½H₂, and has Kumagai and Oba's correction for a charge's images, as the mean over the cell's converged structures at that charge. The level is the Fermi level at which the lowest forms that were found at the two charges tie, wherever they lie in the cell. It's counted from that edge, so one in the gap is negative. D is the vacancy's, as the net flow of O that it carries, and not a tracer's. D at the edge is for the Fermi level at the conduction edge, if the ionised vacancy freely becomes the cell's lowest neutral one, which is assumed not to move. That one's hops would raise it, and a lower neutral form would lower it. It leaves out the charge +1, and the change in vibrations between those two. In, Ga and Zn count as bonded to O within 2.65, 2.35 and 2.5 Å, and to H within 2.45, 2.2 and 2.25. A bond to O is broken or made if it passes that by 0.15 Å on both sides.", "film's_making": "The film is modelled by 8 cubic, periodic and stoichiometric cells of 162 atoms, with no surface and no hydrogen of their own. A learned potential cooled each from a melt, at 30 K/ps from 1,900 to 700 K, at no pressure. Most compositions were cooled more slowly, but those like this one then tend to crystallise. r²SCAN relaxed the cells to zero pressure, though a cube keeps a shear stress of about 1 GPa, and aged them: it put a vacancy (neutral, and +2) or a proton at each O, or a hydride beside each metal atom, relaxed, undid that and relaxed again, and kept any form that was over 0.04 eV lower with no O–O or metal–metal bond. A wider search can still find lower ones. A sputtered or ALD film isn't made so, and its structure may differ.", "known_errors": "An ionised vacancy's change fills much of so small a cell, so one cell's figures are rough. In six cells of different compositions, r²SCAN's search went on with more starts at every O, about 65% more hops and a longer anneal at 1,000 K. That found a lower way across in three, by 0.10 to 0.32 eV, and moved the barrier by 0.13 eV (root mean square; 9%) and D at 300 °C by 0.9 of a decade. In 12 cells the lowest site and the two weightiest saddles were converged again in a cell eight times as large, in r²SCAN at the lower cutoff and with no new search. The heights of 19 saddles moved by 0.27 eV (root mean square; 19% of the mean barrier), and by up to 0.8, while 5 didn't converge. None of those cells was of lowered density. A minimum that is nearer to several relaxed films than to the first takes the greatest of their gains, which may be too much. At the search's own sites every method takes r²SCAN's gain, which the lowest has in about a third of the cells. Some of a site's depth in a hybrid may be a gain of the film's that r²SCAN lacks. The remaining tests were of single hops in such films. At the full cutoff and with opposite finite differences, 12 hops' r²SCAN prefactors moved by 0.08 of a decade (root mean square; 20%), but the harmonic approximation itself wasn't tested. At the same structures, 31 r²SCAN barriers differed in VASP by 0.05 eV (root mean square; 6%). Against the RPA at the same structures, 36 barriers of defects with H were on average 12% lower in r²SCAN, and 7 to 8% in HSE06 and DD-PBE0, while HISS's scattered by 12%. For 24 of bare vacancies, the root mean square difference was 5% in HSE06 and DD-PBE0, 10% in r²SCAN and 14% in HISS.", "lab_check": "We found no measured barrier or rate that is known to be this defect's, so these values are unchecked. Models of films' anneals and transistors' drift that were built on like calculations have missed their tests against measurements.", "cell": {"name": "cell 3", "atoms": "In18 Ga18 Zn36 O90", "side_Å": 12.61, "film's_density_g/cm³": 5.67, "defects_per_cm³": "5e+20"}, "search": "704 relaxations and 630 tried hops gave 582 minima and 286 saddles that were kept. Of those, 6 sites and 11 tops were converged at 540 eV and kept, which in r²SCAN at 300 °C have 98% of the defect's time and 63% of the resistance. The main ones are given.", "lowest_sites": [{"site": "O 119 (In2Ga)", "film's_change": {"furthest_move": "Zn by 1.86 Å", "move_over_0.5_Å": "7 Zn, 1 Ga, 11 O and 3 In", "bonds_broken": "3 In–O, 4 Ga–O and 10 Zn–O", "bonds_made": "6 In–O, 4 Ga–O and 9 Zn–O"}, "over_the_lowest_eV": {"r²SCAN": 0.0, "HSE06": 0.0, "DD-PBE0": 0.0, "HISS": 0.0, "HSE06, relaxed": 0.0}, "share_of_the_defect's_time_in_r²SCAN": {"100 °C": "69%", "400 °C": "22%"}}, {"site": "O 160 (GaZn3)", "film's_change": {"furthest_move": "In by 1.11 Å", "move_over_0.5_Å": "2 In, 4 O, 1 Ga and 3 Zn", "bonds_broken": "3 In–O and 4 Zn–O", "bonds_made": "4 In–O, 1 Ga–O and 3 Zn–O"}, "over_the_lowest_eV": {"r²SCAN": 0.16, "HSE06": 0.24, "DD-PBE0": 0.27, "HISS": 0.42, "HSE06, relaxed": 0.23}, "share_of_the_defect's_time_in_r²SCAN": {"100 °C": "13%", "400 °C": "27%"}}], "lowest_way_across_in_r²SCAN": {"steps": 15, "sites": "O 110 (Ga2Zn), O 94 (In2GaZn), O 150 (In2GaZn), O 119 (In2Ga), O 84 (Zn4), O 159 (GaZn2), O 142 (InGaZn), O 110 (Ga2Zn)"}, "long-range_barrier_eV": {"r²SCAN": 1.45, "HSE06": 1.63, "DD-PBE0": 1.69, "HISS": 1.9, "HSE06, relaxed": 1.63}, "its_range_across_methods": {"eV": 0.45, "percent_of_their_mean": 27}, "that_barrier_plus_the_lowest_site's_formation_energy_eV": {"r²SCAN": 3.32, "HSE06": 3.61, "DD-PBE0": 4.5, "HISS": 4.7, "HSE06, relaxed": 3.71}, "plainly_relaxed_vacancies_over_the_lowest_site_in_r²SCAN_eV": {"least": 0.21, "median": 1.59}, "level_(+2/0)_between_the_lowest_forms,_from_the_conduction_edge_eV": {"r²SCAN": 0.37, "HSE06": 0.24, "DD-PBE0": -0.15, "HISS": 0.02, "HSE06, relaxed": 0.19}, "diffusivity": {"100 °C": {"log10_of_D_in_cm²/s": {"r²SCAN": -18.6, "HSE06": -20.6, "DD-PBE0": -21.3, "HISS": -24.6, "HSE06, relaxed": -20.5}, "range_in_decades": 6.1, "log10_of_D_at_the_edge": {"r²SCAN": -18.6, "HSE06": -20.6, "DD-PBE0": -25.4, "HISS": -24.8, "HSE06, relaxed": -20.5}}, "200 °C": {"log10_of_D_in_cm²/s": {"r²SCAN": -14.7, "HSE06": -16.2, "DD-PBE0": -16.7, "HISS": -19.2, "HSE06, relaxed": -16.1}, "range_in_decades": 4.5, "log10_of_D_at_the_edge": {"r²SCAN": -14.7, "HSE06": -16.2, "DD-PBE0": -19.9, "HISS": -19.4, "HSE06, relaxed": -16.1}}, "300 °C": {"log10_of_D_in_cm²/s": {"r²SCAN": -12.3, "HSE06": -13.3, "DD-PBE0": -13.7, "HISS": -15.7, "HSE06, relaxed": -13.3}, "range_in_decades": 3.4, "log10_of_D_at_the_edge": {"r²SCAN": -12.3, "HSE06": -13.3, "HSE06, relaxed": -13.3}}, "400 °C": {"log10_of_D_in_cm²/s": {"r²SCAN": -10.7, "HSE06": -11.4, "DD-PBE0": -11.7, "HISS": -13.3, "HSE06, relaxed": -11.4}, "range_in_decades": 2.6, "log10_of_D_at_the_edge": {"r²SCAN": -10.7, "HSE06": -11.4, "DD-PBE0": -13.8, "HISS": -13.5, "HSE06, relaxed": -11.4}}}, "Arrhenius_fit_of_D": {"activation_energy_eV": {"r²SCAN": 1.31, "HSE06": 1.54, "DD-PBE0": 1.61, "HISS": 1.88, "HSE06, relaxed": 1.53}, "log10_of_D0_in_cm²/s": {"r²SCAN": -0.8, "HSE06": 0.1, "DD-PBE0": 0.4, "HISS": 0.8, "HSE06, relaxed": 0.1}}, "notes": ["The defect was undone at 50 minima of charge +2, and gains of up to 0.28 eV were added back at 28 of all 582.", "At 1 of the converged sites and tops the run in relaxed HSE06 failed or moved away, so the HSE06 single point stands in, plus the others' mean change on relaxing."], "run_times": ["rough r²SCAN relaxations of a search, in our DFT code, 180 runs (162 atoms): 44 to 1,103 s each on 4 vCPUs (AMD EPYC, Intel Xeon).", "rough r²SCAN searches for saddles, from guesses or nudged elastic bands, with their descents, in our DFT code, 214 runs (161 atoms): 247 to 5,301 s each on 4 vCPUs (AMD EPYC, Intel Xeon).", "rough r²SCAN nudged elastic bands with twice the images, and their saddles and descents, in our DFT code, 2 runs (161 atoms): 932 to 1,686 s each on 8 vCPUs (AMD EPYC).", "r²SCAN relaxation and single point, in our DFT code, 7 runs (161 atoms): 167 to 430 s each on 8 vCPUs (AMD EPYC, Intel Xeon).", "single points in HSE06, DD-PBE0, HISS, with the search for lower states, in our DFT code, 7 runs (161 atoms): 38 to 57 s each on one H100.", "HSE06 relaxation and single point, in our DFT code, 4 runs (161 atoms): 27 to 56 s each on one H100.", "the whole cell's rough r²SCAN force constants, by finite differences, in our DFT code, 11 runs (161 atoms): 5,384 to 10,014 s each on 4 vCPUs (AMD EPYC, Intel Xeon).", "single points in HSE06, DD-PBE0, HISS, with the search for lower states, in our DFT code, 10 runs (161 atoms): 597 to 2,183 s each on 16 vCPUs (AMD EPYC, Intel Xeon).", "HSE06 relaxation and single point, in our DFT code, 3 runs (161 atoms): 403 to 1,137 s each on 16 vCPUs (AMD EPYC, Intel Xeon).", "r²SCAN saddle search and single point, in our DFT code, 10 runs (161 atoms): 193 to 456 s each on 8 vCPUs (AMD EPYC, Intel Xeon).", "HSE06 saddle search and single point, in our DFT code, 6 runs (161 atoms): 563 to 3,293 s each on 16 vCPUs (AMD EPYC, Intel Xeon).", "the whole cell's rough r²SCAN force constants, by finite differences, in our DFT code, 5 runs (161 atoms): 126 to 163 s each on one H100.", "HSE06 saddle search and single point, in our DFT code, 4 runs (161 atoms): 26 to 39 s each on one H100.", "the molecule O₂ in each method, in our DFT code (2 atoms): 54 s on one H200."]}